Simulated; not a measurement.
{"series": "Paramagnetic defects on a site of Ga in zinc-blende GaAs, at the charge -1", "what_changes": "what is there (a small v is a vacancy)", "about": "These values are gathered from the members' own records, and the series may have further members that aren't given here. A pair of members is compared in the methods that have both. The methods disagree on it if two put it in opposite orders, each by more than any stated margin, and it's otherwise too close to tell if one is within that margin. Signs are counted likewise. A percentage is null where the mean size is within the margin. Agreement between methods doesn't show that they're right.", "quantities": [{"quantity": "the principal hyperfine coupling of ⁷⁵As, for the shell and along the axis where it's largest in HSE06, in MHz", "methods_and_checks": ["These are calculated by DFT in VASP, in HSE06, a dielectric-dependent PBE0, r²SCAN and PBEsol, all at HSE06's static structure, with no spin–orbit coupling. Even in the hybrids, a small isotropic part can be off by tens of per cent or more for that reason, as each record's tests on radicals show. Each cell has one k-point. For the same spin density a coupling goes as 1/S. Against measured couplings, HSE06's median error in size was 7% for nuclei other than transition-metal guests' own, which passed our check, and 39% for those, which missed it: d³ and d⁵ ions were too small, and the d⁷ and d⁸ ions of Co, Ni and Cu too large."], "members": [{"member": "Ag_Ga, S = 1/2", "note": "its one k-point may be rough. In PBEsol this coupling differs between the one k-point and a mesh by 25% of the larger.", "DD-PBE0": 279.0, "r²SCAN": 319.0, "PBEsol": 234.0}, {"member": "Au_Ga, S = 1/2", "note": "its one k-point may be rough. In PBEsol this coupling differs between the one k-point and a mesh by 23% of the larger."}, {"member": "Co_Ga, S = 3/2", "HSE06": 45.8, "DD-PBE0": 55.1, "r²SCAN": 57.4, "PBEsol": 58.1}, {"member": "Cr_Ga, S = 2", "note": "In PBEsol this coupling differs between the one k-point and a mesh by 24% of the larger.", "HSE06": -51.1, "DD-PBE0": -46.3, "r²SCAN": -52.0, "PBEsol": -45.5}, {"member": "Ir_Ga, S = 3/2", "note": "the PAW file's error in its metal's a is large", "HSE06": 85.6, "DD-PBE0": 80.9, "r²SCAN": 88.8, "PBEsol": 76.7}, {"member": "Mn_Ga, S = 5/2", "HSE06": 4.45, "DD-PBE0": 5.88, "r²SCAN": 5.93, "PBEsol": 7.26}, {"member": "Na_Ga, S = 1/2", "HSE06": 467.0, "DD-PBE0": 357.0, "r²SCAN": 442.0}, {"member": "Os_Ga, S = 1", "note": "another state is close; the PAW file's error in its metal's a is large. In PBEsol this coupling differs between the one k-point and a mesh by 25% of the larger.", "HSE06": 67.4, "DD-PBE0": 70.7, "r²SCAN": 73.8, "PBEsol": 68.3}, {"member": "Pd_Ga, S = 1", "note": "another state is close; its one k-point may be rough. In PBEsol this coupling differs between the one k-point and a mesh by 14% of the larger."}, {"member": "Rh_Ga, S = 3/2", "HSE06": 110.0, "DD-PBE0": 102.0, "r²SCAN": 113.0, "PBEsol": 95.0}, {"member": "Ru_Ga, S = 1", "note": "another state is close. In PBEsol this coupling differs between the one k-point and a mesh by 15% of the larger.", "HSE06": 103.0, "DD-PBE0": 103.0, "r²SCAN": 110.0, "PBEsol": 98.3}, {"member": "Ti_Ga, S = 1", "note": "the PAW file's error in its metal's a is large", "HSE06": -49.1, "DD-PBE0": -45.1, "r²SCAN": -46.0, "PBEsol": -44.1}, {"member": "V_Ga, S = 3/2", "HSE06": -50.9, "DD-PBE0": -48.5, "r²SCAN": -47.4, "PBEsol": -49.8}, {"member": "v_Ga, S = 1", "note": "its spin is spread widely. In PBEsol this coupling differs between the one k-point and a mesh by 16% of the larger."}]}, {"quantity": "the principal hyperfine coupling of ⁶⁹Ga, for the shell and along the axis where it's largest in HSE06, in MHz", "methods_and_checks": ["These are calculated by DFT in VASP, in HSE06, a dielectric-dependent PBE0, r²SCAN and PBEsol, all at HSE06's static structure, with no spin–orbit coupling. Even in the hybrids, a small isotropic part can be off by tens of per cent or more for that reason, as each record's tests on radicals show. Each cell has one k-point. For the same spin density a coupling goes as 1/S. Against measured couplings, HSE06's median error in size was 7% for nuclei other than transition-metal guests' own, which passed our check, and 39% for those, which missed it: d³ and d⁵ ions were too small, and the d⁷ and d⁸ ions of Co, Ni and Cu too large."], "members": [{"member": "Ag_Ga, S = 1/2", "note": "its one k-point may be rough. In PBEsol this coupling differs between the one k-point and a mesh by 32% of the larger.", "HSE06": -40.1, "DD-PBE0": -29.6, "r²SCAN": -29.8, "PBEsol": -20.8}, {"member": "Au_Ga, S = 1/2", "note": "its one k-point may be rough. In PBEsol this coupling differs between the one k-point and a mesh by 23% of the larger."}, {"member": "Co_Ga, S = 3/2", "HSE06": 13.1, "DD-PBE0": 15.4, "r²SCAN": 14.1, "PBEsol": 15.9}, {"member": "Cr_Ga, S = 2", "note": "In PBEsol this coupling differs between the one k-point and a mesh by 19% of the larger.", "HSE06": 33.5, "DD-PBE0": 42.5, "r²SCAN": 44.8, "PBEsol": 49.9}, {"member": "Ir_Ga, S = 3/2", "note": "the PAW file's error in its metal's a is large", "HSE06": 49.3, "DD-PBE0": 53.4, "r²SCAN": 54.5, "PBEsol": 55.2}, {"member": "Mn_Ga, S = 5/2", "HSE06": 13.7, "DD-PBE0": 16.6, "r²SCAN": 16.8, "PBEsol": 19.0}, {"member": "Na_Ga, S = 1/2", "HSE06": -59.5, "DD-PBE0": -45.1, "r²SCAN": -41.4, "PBEsol": -31.2}, {"member": "Os_Ga, S = 1", "note": "another state is close; the PAW file's error in its metal's a is large. In PBEsol this coupling differs between the one k-point and a mesh by 26% of the larger.", "HSE06": 131.0, "DD-PBE0": 142.0, "r²SCAN": 143.0, "PBEsol": 145.0}, {"member": "Pd_Ga, S = 1", "note": "another state is close; its one k-point may be rough. In PBEsol this coupling differs between the one k-point and a mesh by 28% of the larger."}, {"member": "Rh_Ga, S = 3/2", "HSE06": 33.8, "DD-PBE0": 38.4, "r²SCAN": 37.9, "PBEsol": 41.4}, {"member": "Ru_Ga, S = 1", "note": "another state is close. In PBEsol this coupling differs between the one k-point and a mesh by 26% of the larger.", "HSE06": 96.6, "DD-PBE0": 110.0, "r²SCAN": 109.0, "PBEsol": 118.0}, {"member": "Ti_Ga, S = 1", "note": "the PAW file's error in its metal's a is large", "HSE06": 53.5, "DD-PBE0": 70.2, "r²SCAN": 72.5, "PBEsol": 83.2}, {"member": "V_Ga, S = 3/2", "note": "In PBEsol this coupling differs between the one k-point and a mesh by 18% of the larger.", "HSE06": 68.9, "DD-PBE0": 92.8, "r²SCAN": 92.8, "PBEsol": 105.0}, {"member": "v_Ga, S = 1", "note": "its spin is spread widely. In PBEsol this coupling differs between the one k-point and a mesh by 27% of the larger."}]}]}